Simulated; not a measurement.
{"formula": "Sr2Ag2Ge", "space_group": "C2/c", "property": "orbital make-up of the electronic states", "method": {"name": "r²SCAN, with Löwdin's projections of the states", "program": "our DFT code", "known_error": "In our tests on 61 crystals, our DFT code and VASP agreed within 0.05 eV on a centre and 1 point on a share nine times in ten, but another choice of orbitals often changes a share by 10 to 60% of itself, and typically moves a centre by 0.1 eV, or by 0.3 for an early metal's d and 0.7 for a metal's p."}, "notes": ["Our DFT code projects the states on free atoms' orbitals, made orthogonal by Löwdin's method, and our own script averages over energy, so counts and shares are approximate.", "A shell's centre is the mean energy of the middle 80% of its filled states, over all its element's atoms, and its marks are the means around their 10% and 90% points. Its count includes its share of the bonds, so a formally empty shell has one too.", "Energies are from the Fermi level, and states are counted down to −12 eV, or −17 for Ge 4s and Ge 4p. A shell may have gaps between its marks, so its centre is a mean and needn't be a level. Weight in a distant band can pull a mark far out, and the centre too.", "Densities of states are of both spins, and are converged to about 5%, except beside narrow peaks and in dips. Those at the Fermi level are averaged over about 0.1 eV, so beside a steep edge they take in its tail.", "The rest of the states lies in shells that aren't named, such as most elements' outer s, or in no orbital, as between the atoms. Most metals' empty p shells aren't projected on, so their neighbours' counts and shares take in part of that weight.", "The empty d shell of Sr is projected on for the shares, and not for the counts.", "The d shell of Sr is wide enough to take in part of the neighbours' states, so its weight at the Fermi level can be too high."], "structure": {"cell": {"a": 10.248, "b": 5.998, "c": 8.678, "beta": 104.78}, "sites": [["Sr", "8f", 0.1522, 0.1344, 0.1531], ["Ag", "8f", 0.1297, 0.374, 0.4944], ["Ge", "4e", 0, 0.67, 0.25]], "relaxed_in": "r²SCAN", "starting_structure": "a guess, made by putting other elements into a known structure and scaling its cell"}, "values": {"filled_shells": {"Ag 4d": {"electrons_per_atom": 9.9, "centre_eV": -5.29, "lower_mark_eV": -5.8, "upper_mark_eV": -4.7}, "Ge 4s": {"electrons_per_atom": 1.7, "centre_eV": -8.25, "lower_mark_eV": -9.0, "upper_mark_eV": -3.6}, "Ge 4p": {"electrons_per_atom": 4.0, "centre_eV": -2.01, "lower_mark_eV": -4.9, "upper_mark_eV": -0.7}}, "states_at_the_fermi_level_per_eV_per_atom": 0.14, "mean_states_per_eV_per_atom_in_ranges_from_the_fermi_level": {"−1.5 to 0 eV": 0.41, "−0.3 to 0 eV": 0.13, "0 to 0.3 eV": 0.36, "0 to 1.5 eV": 0.61}, "shares_at_the_fermi_level_percent": {"Sr 4d": 46, "Ge 4p": 17, "Ag 4d": 4, "Ge 4s": 3, "the rest": 30}, "states_at_the_fermi_level_per_eV_per_atom_of_its_element": {"Sr 4d": 0.16, "Ag 4d": 0.014, "Ge 4s": 0.019, "Ge 4p": 0.12}}, "ground_state": {"method": "r²SCAN", "program": "our DFT code", "energy_above_hull_meV_per_atom": 75, "magnetic_order": "none"}, "notes_on_the_results": {"notes": ["Within 1.5 eV of the Fermi level the density of states, per eV and atom and averaged over about 0.1 eV, is highest (1.05) at +1.35 eV. Within 1.5 eV of the Fermi level it is lowest (0.11) at −0.05 eV."]}, "run_times": {"this_property": ["Our DFT code, r²SCAN single point with density of states, 2 runs (10 atoms, 245 k-points, 1,352-point k-mesh for the density of states): 46 to 47 s each on 16 vCPUs (AMD EPYC).", "Of these, the runs added for the analysis of the shells (methods run: r²SCAN) used 12 vCPU-minutes.", "Of these, the runs added for the analysis of the Fermi level (methods run: r²SCAN) used 13 vCPU-minutes.", "A calculation may also rest on runs that weren't added for it."]}}